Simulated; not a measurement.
{"series": "Local modes of Si_Ga–Zn_Ga in β-Ga₂O₃, by charge", "what_changes": "the charge", "about": "These values are gathered from the members' own records, and the series may have further members that aren't given here. A pair of members is compared in the methods that have both. The methods disagree on it if two put it in opposite orders, each by more than any stated margin, and it's otherwise too close to tell if one is within that margin. Signs are counted likewise. A percentage is null where the mean size is within the margin. Agreement between methods doesn't show that they're right.", "quantities": [{"quantity": "the harmonic wavenumber of the highest local vibrational mode of the defect's light atoms and their neighbours, in cm⁻¹", "methods_and_checks": ["Plane-wave PAW DFT in VASP, by finite displacements, in cells of 64 to 224 sites. Each method relaxes the defect itself, on one fixed lattice. A mode counts as local only outside the host's phonon bands, so a defect with none may still vibrate faster than one whose mode lies in a gap between them. Another method's value is for the mode that is highest in r²SCAN, though it may not be that method's own highest. It's r²SCAN's value times their ratio, which may be from a smaller cell or fewer k-points. A small v is a vacancy. For modes of heavier atoms, r²SCAN passed a check against 45 measured lines in semiconductors, with none in an oxide. It found no mode for one. Its harmonic values of the rest were 2.0% off on average and 9% at worst, and its changes between defects in one host were 8% off, with the right sign in 269 of the 270 that were over 3%. HSE06 was about 2% off, and PBEsol and RPBE 3 to 4% too low."], "members": [{"member": "0", "note": "In r²SCAN it lies 16% above the host's phonon bands. The light atom with the largest share is Si (38%), which is nearest to O at 1.62 Å and O at 1.65 Å.", "r²SCAN": 936.0, "HSE06": 944.0, "PBEsol": 914.0, "RPBE": 925.0}, {"member": "+1", "note": "In r²SCAN it lies 15% above the host's phonon bands. The light atom with the largest share is Si (39%), which is nearest to O at 1.62 Å and O at 1.65 Å.", "r²SCAN": 929.0, "HSE06": 940.0, "PBEsol": 898.0, "RPBE": 909.0}], "agreement": {"margin": 10.0, "all methods": {"on_each_member's_sign": {"agree": 2, "disagree": 0}, "on_each_pair's_order": {"agree": 0, "disagree": 0, "too_close_to_tell": 1}}, "HSE06 against r²SCAN": {"on_each_member's_sign": {"agree": 2, "disagree": 0}, "on_each_pair's_order": {"agree": 0, "disagree": 0, "too_close_to_tell": 1}, "mean_difference": 9.5, "mean_absolute_difference_as_percent_of_the_mean_size": 1.0, "mean_absolute_difference_in_changes_between_members_as_percent_of_their_mean_size": null}, "PBEsol against r²SCAN": {"on_each_member's_sign": {"agree": 2, "disagree": 0}, "on_each_pair's_order": {"agree": 0, "disagree": 0, "too_close_to_tell": 1}, "mean_difference": -26.5, "mean_absolute_difference_as_percent_of_the_mean_size": 2.8, "mean_absolute_difference_in_changes_between_members_as_percent_of_their_mean_size": null}, "RPBE against r²SCAN": {"on_each_member's_sign": {"agree": 2, "disagree": 0}, "on_each_pair's_order": {"agree": 0, "disagree": 0, "too_close_to_tell": 1}, "mean_difference": -15.5, "mean_absolute_difference_as_percent_of_the_mean_size": 1.7, "mean_absolute_difference_in_changes_between_members_as_percent_of_their_mean_size": null}}}]}